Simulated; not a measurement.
{"reaction": "Co(CH2CHCH2)(CO)3 + TiCl4 → CoCl(CO)3 + Ti(CH2CHCH2)Cl3", "what": "Exchange of ligands in the gas: CH2CHCH2 on Co changes places with Cl on the Ti of TiCl4.", "abbreviations": {"CH2CHCH2": "allyl"}, "about": "One reaction of two uncharged molecules in the gas. The first is a precursor for atomic layer or chemical vapour deposition, a fragment of one or the product of its earlier exchanges, and the other a co-reactant, etchant, by-product or radical that it may meet. Such reactions run where doses overlap, and are only analogues of those on a surface. The reaction was listed by rule, so the same pair may react faster in another way, and its molecules may never have been made. Each is taken as a monomer, though some, such as BH3 and many of Al's, dimerise. Formulas show which atoms are joined, and no multiple bonds.", "method": {"program": "PySCF 2.15.1, in Gaussian basis sets with density fitting. Elements beyond Kr have scalar-relativistic core potentials, and lighter ones no relativity.", "search": "The learned potential OrbMol-v2 searched each molecule's shapes, conformers and spins. It sought the path from random guesses with the bonds half made, and by drawing the free molecules together, and followed each saddle down on both sides. Isomers of one complex are taken to interconvert freely.", "structures": "The lowest few forms of each molecule and the lowest path's saddles were relaxed in ωB97X-D3(BJ), in def2-TZVP with def2-SVP on C and H. So were that path's intermediates, and the reactants' complex and the deepest one where the potential binds them by over 34 kJ/mol, in one whole spin. That functional also gave the harmonic vibrations (by finite differences), the dipoles, the Mayer bond orders and the Hirshfeld charges, whose free atoms are spherical, spin-restricted Hartree–Fock ones. A structure that is marked as repeated is ωB97X-V's instead, as are its vibrations.", "energies": "Single points on those structures in def2-TZVPD, with no counterpoise correction. ωB97M-V is the main method, and each molecule has the spin that is lowest in it. Open shells are unrestricted, and so is a singlet saddle, pair's complex or molecule with a partly filled d shell, where ωB97X-D3(BJ) finds that lower. Those states were tested for stability only in that functional, from which the others start. The d⁰ molecules of Cr, Ru and Os were tested too, unless a doubt says otherwise, but are taken as open shells only where all four functionals prefer that by 8 kJ/mol or more, since exact exchange favours it. Other singlet molecules are restricted and untested. r²SCAN has no exact exchange, and usually puts barriers too low. Spin–orbit coupling is left out, but for the levels of free O, OH and halogen atoms, which are from separate first-order PBE0 runs in our DFT code.", "CCSD(T)": "On restricted Hartree–Fock orbitals with a frozen core, in def2-TZVPP, plus MP2's change on going to def2-QZVPP. It isn't extrapolated to a complete basis. Transition metals' outer s and p shells, and the d shells of Ga to Br and In to I, are correlated in these valence bases with no counterpoise correction, which overbinds their saddles and complexes (by up to 26 kJ/mol, or 39%, in a few tests in MP2).", "thermal_terms": "Ideal gases at 1 bar, of rigid rotors with unscaled harmonic vibrations, each in one conformer. The entropy of modes under about 100 cm⁻¹ is damped by Grimme's formula. All the methods share these terms.", "rates": "Transition-state theory from the free reactants over each saddle, with Eckart's tunnelling. That is in series with their meeting, as hard spheres 5 Å across, and with the products' parting, by detailed balance with such a meeting (or for a single product, with its falling apart at kT/h). They're forward rates, in the limit of high pressure, with any complex in a steady state. An error of 10 kJ/mol changes one eightfold at 300 °C. The shared entropies' error can be tenfold too, and isn't in the spread."}, "known_errors": ["Against measurements on small molecules, ωB97M-V missed three of our five marks. Its reaction enthalpies are off by 7 kJ/mol on average (8%) in 27 cases with no transition metal, which passed, and by 20 (24%) in 14 with one, which missed. Its 16 rates of abstraction are off threefold on average, which passed. Its 12 other rates are off twentyfold, and their changes between like cases by 106%, which missed. The worst are its only two of transition metals: Ti(NMe2)4 with NH3 is ten million times too slow, for no known reason, and Fe(CO)4 with H2, which changes spin, 20,000 times too fast. Its 20 activation energies are off by 7 kJ/mol (42%), which missed. In that order CCSD(T), which lacks that Ti case, is off by 6%, 16%, elevenfold, eightfold and 21%. Four more cases have no calculated rate. Nearly all the rates are of silanes and germanes, and none is of Mo, W, Ru, Rh or Ir, nor of an exchange between centres, a silylation, an addition to an oxo or a transfer of O.", "In 47 random cases with a rate, most of them small, a separate search from other random starts gave one over ten times higher in 1 (2%), by 300,000 times, and over ten times lower in 2.", "DFT refines only the potential's lowest saddle for a stage, unless that fails. "], "molecules": {"Co(CH2CHCH2)(CO)3": {"spin": "singlet", "reacting_bonds": ["Co–C 1.99 Å, order 0.48; summed over that group's 3 donor atoms, 1.93"], "charges_e": ["Co -0.02"], "dipole_D": 1.75, "symmetry_number": 1}, "TiCl4": {"spin": "singlet", "reacting_bonds": ["Ti–Cl 2.16 Å, order 1.20"], "dipole_D": 0.0, "symmetry_number": 12}, "CoCl(CO)3": {"spin": "triplet", "reacting_bonds": ["Co–Cl 2.15 Å, order 0.94"], "charges_e": ["Co +0.06"], "dipole_D": 4.51, "symmetry_number": 3}, "Ti(CH2CHCH2)Cl3": {"spin": "singlet", "reacting_bonds": ["Ti–C 2.15 Å, order 0.83; summed over that group's 3 donor atoms, 1.73"], "dipole_D": 4.35, "symmetry_number": 1}}, "reaction_enthalpy_at_298_K_kJ_mol": {"ωB97M-V": 37.0, "PW6B95-D3(BJ)": 47.1, "PBE0-D3(BJ)": 59.2, "r²SCAN-D4": 125.9, "CCSD(T)": 122.8, "range": "88.9 kJ/mol, 113% of their mean size", "signs": "agree"}, "of_which_zero_point_kJ_mol": -11.1, "reaction_entropy_at_298_K_J_mol_K": 62.9, "ωB97M-V_reaction_free_energy_at_1_bar_kJ_mol": {"100 °C": 14.2, "200 °C": 8.6, "300 °C": 3.0, "400 °C": -2.5}, "paths": [{"whole_spin": "singlet", "tries": 128, "path": "The lowest found. A lower one may exist.", "stages": [{"saddle_between": "the reactants' complex and an intermediate with both the old and the new bonds, by descents in DFT", "imaginary_mode_cm-1": "53i", "enthalpy_over_the_free_reactants_at_298_K_kJ_mol": {"ωB97M-V": 81.6, "PW6B95-D3(BJ)": 69.8, "PBE0-D3(BJ)": 77.8, "r²SCAN-D4": 93.0, "range": "23.2 kJ/mol, 29% of their mean size", "signs": "agree"}, "of_which_zero_point_kJ_mol": -1.9, "entropy_at_298_K_J_mol_K": -153.7, "parting": ["Co–C 2.01 Å, order 0.81; summed over that group's 3 donor atoms, 0.92", "Ti–Cl 2.17 Å, order 1.12"], "forming": ["Co–Cl 3.23 Å, order 0.05", "Ti–C 3.38 Å, order 0.07; summed over that group's 3 donor atoms, 0.10"], "charge_on_the_first_reactants_atoms_e": -0.03, "structure_Å": "Co 0.00 0.00 0.00; C -0.66 1.44 -1.23; H -1.23 2.23 -0.72; H 0.15 1.91 -1.80; C -1.55 0.63 -2.11; H -1.05 0.07 -2.91; C -2.88 0.50 -1.99; H -3.45 -0.11 -2.70; H -3.44 1.04 -1.23; C 0.41 -1.38 1.08; O 0.65 -2.26 1.76; C -0.19 1.21 1.30; O -0.22 2.04 2.08; C 1.10 -0.51 -1.32; O 1.88 -0.74 -2.12; Ti -3.19 -2.45 -0.35; Cl -1.49 -2.88 -1.63; Cl -3.46 -4.24 0.81; Cl -5.02 -2.20 -1.46; Cl -2.89 -0.89 1.14"}, {"saddle_between": "an intermediate with both the old and the new bonds and the products' complex, by descents in DFT", "imaginary_mode_cm-1": "38i", "enthalpy_over_the_free_reactants_at_298_K_kJ_mol": {"ωB97M-V": 72.4, "PW6B95-D3(BJ)": 66.3, "PBE0-D3(BJ)": 90.2, "r²SCAN-D4": 140.7, "range": "74.4 kJ/mol, 81% of their mean size", "signs": "agree"}, "of_which_zero_point_kJ_mol": -1.3, "entropy_at_298_K_J_mol_K": -173.2, "parting": ["Co–C 3.07 Å, order 0.07; summed over that group's 3 donor atoms, 0.11", "Ti–Cl 2.49 Å, order 0.54"], "forming": ["Co–Cl 2.24 Å, order 0.65", "Ti–C 2.08 Å, order 1.03; summed over that group's 3 donor atoms, 1.26"], "charge_on_the_first_reactants_atoms_e": 0.29, "structure_Å": "Co 0.00 0.00 0.00; C 2.08 -0.28 -2.23; H 1.31 0.11 -2.90; H 2.12 -1.36 -2.06; C 3.05 0.52 -1.73; H 3.81 0.06 -1.08; C 3.17 1.97 -1.94; H 4.17 2.37 -1.72; H 2.77 2.34 -2.89; C -0.31 -1.53 -0.84; O -0.53 -2.51 -1.37; C 1.40 -0.76 0.95; O 2.19 -1.26 1.57; C -1.66 0.66 -0.49; O -2.70 1.04 -0.70; Ti 1.91 2.68 -0.44; Cl 0.17 2.54 -1.93; Cl 3.43 1.98 1.08; Cl 0.24 1.86 1.22; Cl 2.24 4.82 -0.42"}]}, {"whole_spin": "triplet", "tries": 128, "path": "The lowest found. A lower one may exist.", "stages": [{"saddle_between": "the reactants' complex and an intermediate that of the reacting bonds has only the old Ti–Cl and the new Co–Cl and the new Ti–C, by descents in DFT", "imaginary_mode_cm-1": "51i", "enthalpy_over_the_free_reactants_at_298_K_kJ_mol": {"ωB97M-V": 86.3, "PW6B95-D3(BJ)": 82.7, "PBE0-D3(BJ)": 88.9, "r²SCAN-D4": 138.9, "range": "56.2 kJ/mol, 57% of their mean size", "signs": "agree"}, "of_which_zero_point_kJ_mol": -11.3, "entropy_at_298_K_J_mol_K": -117.4, "parting": ["Co–C 2.03 Å, order 0.79; summed over that group's 3 donor atoms, 0.94", "Ti–Cl 2.17 Å, order 1.13"], "forming": ["Co–Cl 3.72 Å, order 0.02", "Ti–C 3.53 Å, order 0.06"], "charge_on_the_first_reactants_atoms_e": -0.01, "spin_on_them": 1.99, "structure_Å": "Co 0.00 0.00 0.00; C -1.84 1.28 -2.86; H -2.87 1.10 -2.55; H -1.65 2.14 -3.51; C -0.85 0.43 -2.52; H 0.15 0.65 -2.94; C -0.93 -0.75 -1.64; H -0.35 -1.60 -2.03; H -1.96 -1.07 -1.45; C 0.76 -1.59 0.72; O 1.13 -2.61 1.03; C -1.20 0.37 1.43; O -1.95 0.53 2.27; C 1.35 1.29 0.34; O 2.17 2.06 0.52; Ti -3.31 3.47 -0.50; Cl -4.23 4.85 0.87; Cl -4.17 1.53 -0.08; Cl -1.18 3.53 -0.09; Cl -3.79 4.16 -2.48"}, {"imaginary_mode_cm-1": "37i", "enthalpy_over_the_free_reactants_at_298_K_kJ_mol": {"ωB97M-V": 22.2, "PW6B95-D3(BJ)": 29.4, "PBE0-D3(BJ)": 50.9, "r²SCAN-D4": 131.9, "range": "109.7 kJ/mol, 187% of their mean size", "signs": "agree"}, "of_which_zero_point_kJ_mol": -7.1, "entropy_at_298_K_J_mol_K": -149.7, "parting": ["Co–C 2.53 Å, order 0.27; summed over that group's 3 donor atoms, 0.45", "Ti–Cl 2.39 Å, order 0.71"], "forming": ["Co–Cl 2.41 Å, order 0.44", "Ti–C 2.14 Å, order 0.96; summed over that group's 3 donor atoms, 1.04"], "charge_on_the_first_reactants_atoms_e": 0.33, "spin_on_them": 1.9, "structure_Å": "Co 0.00 0.00 0.00; C -2.51 0.14 -0.34; H -2.60 -0.62 -1.11; H -2.84 -0.12 0.67; C -2.20 1.42 -0.67; H -1.96 1.63 -1.72; C -2.15 2.58 0.23; H -2.45 3.50 -0.29; H -2.72 2.44 1.16; C 1.94 -0.16 0.55; O 3.00 -0.39 0.86; C 0.31 0.05 -1.92; O 0.46 0.07 -3.04; C -0.44 -1.85 0.30; O -0.74 -2.92 0.51; Ti -0.18 3.15 0.85; Cl 2.03 2.86 1.32; Cl -0.78 4.96 1.91; Cl -0.47 1.12 2.08; Cl 0.24 3.45 -1.32"}]}], "rates": {"whole_spin": "triplet", "°C": [100, 200, 300, 400], "log10_rate_constant_cm3_per_molecule_and_s": {"ωB97M-V": [-24.9, -22.4, -20.8, -19.6], "PW6B95-D3(BJ)": [-24.4, -22.0, -20.5, -19.4], "PBE0-D3(BJ)": [-25.3, -22.7, -21.0, -19.9], "r²SCAN-D4": [-32.9, -28.9, -26.2, -24.3], "range": [8.5, 6.9, 5.7, 4.9]}, "ωB97M-V_log10_chance_per_collision": [-15.3, -12.8, -11.2, -10.1], "ωB97M-V_limited_at_300_°C_by": "a saddle", "ωB97M-V_tunnelling_factor_at_the_highest_saddle": [1.0, 1.0, 1.0, 1.0]}, "doubts": ["Some of these results are doubtful; see the notes after them."], "notes_on_the_results": {"doubts": ["CCSD(T) is unsure for Co(CH2CHCH2)(CO)3, whose T1 diagnostic is 0.052.", "The rate is the triplet path's, which the reactants in their lowest spins can reach only by a change of spin. That crossing wasn't calculated, and can make it far slower.", "The singlet path, which the reactants enter with no crossing, gives a log10 rate constant of -22.3 at 300 °C in ωB97M-V, which is what would remain if they never crossed on the way in."]}, "run_times": ["search over shapes, conformers and spins, with the learned potential OrbMol-v2, 4 runs (5 to 15 atoms): 18 to 78 s each on 4 vCPUs (AMD EPYC, Intel Xeon).", "ωB97X-D3(BJ) relaxations and vibrations, and single points in four functionals, in PySCF, 3 runs (5 to 15 atoms): 186 to 2,497 s each on 8 vCPUs (AMD EPYC).", "ωB97X-D3(BJ) relaxations and vibrations, and single points in four functionals, in PySCF (8 atoms): 2,742 s on 16 vCPUs (AMD EPYC).", "search for a reaction's path, with the learned potential OrbMol-v2, 4 runs (20 atoms): 545 to 1,250 s each on 16 vCPUs (AMD EPYC).", "ωB97X-D3(BJ) saddle search and vibrations, and single points in four functionals, in PySCF, 4 runs (20 atoms): 6,608 to 29,530 s each on 32 vCPUs (AMD EPYC, Intel Xeon).", "ωB97X-D3(BJ) relaxation of a complex, its vibrations, and single points in four functionals, in PySCF (20 atoms): 4,493 s on 32 vCPUs (Intel Xeon).", "ωB97X-V relaxation of a complex, its vibrations, and single points in four functionals, in PySCF (20 atoms): 8,677 s on 32 vCPUs (AMD EPYC).", "CCSD(T) in a triple-zeta basis, and MP2 in that and a quadruple-zeta one, in PySCF, 2 runs (8 to 15 atoms): 4,518 to 5,087 s each on 32 vCPUs (AMD EPYC).", "CCSD(T) in a triple-zeta basis, and MP2 in that and a quadruple-zeta one, in PySCF (5 atoms): 423 s on 8 vCPUs (AMD EPYC).", "CCSD(T) in a triple-zeta basis, and MP2 in that and a quadruple-zeta one, in PySCF (12 atoms): 2,716 s on 16 vCPUs (Intel Xeon)."]}